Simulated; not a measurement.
{"series": "Adsorption of the hydrides of C, N, O and F on AlN(0001), with OH on three in four of the top Al atoms and H₂O on the rest", "what_changes": "the element", "about": "These values are gathered from the members' own records, and the series may have further members that aren't given here. A pair of members is compared in the methods that have both. The methods disagree on it if two put it in opposite orders, each by more than any stated margin, and it's otherwise too close to tell if one is within that margin. Signs are counted likewise. A percentage is null where the mean size is within the margin. Agreement between methods doesn't show that they're right.", "quantities": [{"quantity": "adsorption energy, in eV", "methods_and_checks": ["Plane-wave PAW DFT, with one adsorbate in a periodic slab's cell. A learned potential proposed the poses, r²SCAN+rVV10 relaxed the best, and the other functionals took its lowest structure, which they relaxed again on metals and left as it was elsewhere, so another form may be lower in them. Each value is for the lowest structure found in which the adsorbate stays whole, counted from the clean slab and the free adsorbate, and is negative for binding. A member that reacted in every start, or in effect in its lowest structure, is missing. Reactions weren't searched for and no barrier was calculated, so a member with no remark on a lower product may be only metastable too. Members can also differ in their cell, as each one's coverage shows, and unlike surfaces in their slab's thickness and in how fully they're ended."], "members": [{"member": "NH3", "note": "1.0 per nm²; hydrogen-bonded; counted from a metastable form of the clean slab; the search also met a lower product of a reaction, at -0.88 eV in r²SCAN+rVV10; its class is unchecked against measurements", "r²SCAN+rVV10": -0.48, "rev-vdW-DF2": -0.48, "RPBE-D3": -0.43, "HSE06-D3": -0.48, "ωB97M-V": -0.4}, {"member": "H2O", "note": "1.0 per nm²; O bonded to the surface's H at 1.11 Å, hydrogen-bonded; counted from a metastable form of the clean slab; its class is unchecked against measurements", "r²SCAN+rVV10": -0.83, "rev-vdW-DF2": -0.75, "RPBE-D3": -0.65, "HSE06-D3": -0.79, "ωB97M-V": -0.63}, {"member": "HF", "note": "1.0 per nm²; hydrogen-bonded; counted from a metastable form of the clean slab; the search also met a lower product of a reaction, at -0.97 eV in r²SCAN+rVV10; its class is unchecked against measurements", "r²SCAN+rVV10": -0.94, "rev-vdW-DF2": -0.89, "RPBE-D3": -0.7, "HSE06-D3": -0.89, "ωB97M-V": -0.78}], "agreement": {"margin": 0.05, "all methods": {"on_each_member's_sign": {"agree": 3, "disagree": 0}, "on_each_pair's_order": {"agree": 2, "disagree": 0, "too_close_to_tell": 1}}, "rev-vdW-DF2 against r²SCAN+rVV10": {"on_each_member's_sign": {"agree": 3, "disagree": 0}, "on_each_pair's_order": {"agree": 3, "disagree": 0}, "mean_difference": 0.0433, "mean_absolute_difference_as_percent_of_the_mean_size": 5.8, "mean_absolute_difference_in_changes_between_members_as_percent_of_their_mean_size": 17.4}, "RPBE-D3 against r²SCAN+rVV10": {"on_each_member's_sign": {"agree": 3, "disagree": 0}, "on_each_pair's_order": {"agree": 2, "disagree": 0, "too_close_to_tell": 1}, "mean_difference": 0.157, "mean_absolute_difference_as_percent_of_the_mean_size": 20.9, "mean_absolute_difference_in_changes_between_members_as_percent_of_their_mean_size": 41.3}, "HSE06-D3 against r²SCAN+rVV10": {"on_each_member's_sign": {"agree": 3, "disagree": 0}, "on_each_pair's_order": {"agree": 3, "disagree": 0}, "mean_difference": 0.03, "mean_absolute_difference_as_percent_of_the_mean_size": 4.0, "mean_absolute_difference_in_changes_between_members_as_percent_of_their_mean_size": 10.9}, "ωB97M-V against r²SCAN+rVV10": {"on_each_member's_sign": {"agree": 3, "disagree": 0}, "on_each_pair's_order": {"agree": 3, "disagree": 0}, "mean_difference": 0.147, "mean_absolute_difference_as_percent_of_the_mean_size": 19.6, "mean_absolute_difference_in_changes_between_members_as_percent_of_their_mean_size": 26.1}}}]}